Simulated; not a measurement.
{"property": "local vibrational modes of a defect", "host": "monoclinic ZrO₂", "formula": "ZrO2", "defect": "F on a site of O paired with Si on a site of Zr", "symbol": "F_O–Si_Zr", "charge": "+1", "space_group_of_the_host": "P2_1/c", "series": ["Local modes of Si on a site of Zr paired with another defect, in monoclinic ZrO₂", "Local modes of F_O–Si_Zr in monoclinic ZrO₂, by charge", "Local modes of F_O–Si_Zr(+1) across hosts"], "method": "Every value is calculated by DFT, and not measured, in the plane-wave PAW program VASP 6.6.1, and is in the meta-GGA r²SCAN unless it's under another method's name. The cell has 72 sites, on the lattice of r²SCAN in our DFT code, with one mean-value k-point, a cutoff of 500 eV and the PAW files F_GW_new, O_GW_new, Si and Zr_sv_GW. Its charge has a uniform background, and its forces no correction for that. Each run began with a rough one in PBEsol, from neutral atoms, whose mismatch in charge can set off a BRMIX warning there. The form and spin that it starts from were the lowest at this charge in HSE06, in a search of many sites, shapes and spins in our DFT code, on an earlier build, in which this charge is stable for some Fermi levels. That leaves out states whose carrier spreads into the host's bands. Such a search misses a lower form in about 4% of cases. r²SCAN relaxed that start, and moved each light atom (Si#1 and F#2) by ±0.02 Å along three axes. The other force constants began as the perfect supercell's in r²SCAN, with guessed springs for new bonds. Those that a local mode needs were then calculated, by further moves along it, until at least 95% of it lay along calculated moves. That analysis is by our own code. To compare methods, the screened hybrid HSE06 and the GGAs PBEsol and RPBE were each set to relax the defect in that cell, and to move one light atom there along its stiffest axis. All keep that one lattice. Each method's own would change its values. There is no dispersion term, spin–orbit coupling, temperature or zero-point expansion of the lattice.", "lab_check": "For modes of heavier atoms, r²SCAN passed a check against 45 measured lines in semiconductors, with none in an oxide. It found no mode for one. Its harmonic values of the rest were 2.0% off on average and 9% at worst, and its changes between defects in one host were 8% off, with the right sign in 269 of the 270 that were over 3%. HSE06 was about 2% off, and PBEsol and RPBE 3 to 4% too low. Over both H and heavier atoms, 45 isotope shifts were 4.6% off. Most of the measured lines were read in abstracts, reviews and tables, and no mode in a gap of the host's bands was among them.", "known_error": "In 95 defects in oxides, nitrides and other crystals with wide gaps, a cell of about twice this size changed local modes by 0.5% on average and 2.6% at most, but for one that relaxed otherwise. A 2×2×2 k-mesh changed those of about 120 defects by 0.2% on average and 3% at most. Harder PAW files at 950 eV changed 115 defects' modes by 0.5% on average and 7% at most. Moving every atom changed three defects' by at most 0.2%. A mode near a band's edge can count as local in one cell and not in another, and one can be missed if it's weakly localised, above all in a gap, or if it lies mostly on a displaced neighbour. Under 1,000 cm⁻¹ HSE06's values, which come from its forces, are now and then rough. ", "definitions": "A local mode here lies outside the perfect crystal's phonon bands (over 1% above their top, or in a gap and 2.5% clear of them), and has at least 30% of its kinetic energy on the light atoms and their neighbours. The defect's other atoms may have modes of their own, which are given apart, and only where they were calculated and lie over 2% above the bands. The point group is that of the atoms within about 3 Å of the defect, to 0.05 Å. Modes that it makes degenerate are given as one, at their mean, since the cell's shape and its k-points can split them, and can lower the point group too. Wavenumbers are harmonic unless they're called anharmonic, and are for each element's commonest isotope. Whether a mode shows in infrared absorption or Raman scattering isn't calculated. A light atom's force constants and own wavenumbers are with every other atom held, along its three principal axes, and aren't lines of a spectrum. Its quartiles are those of the wavenumbers among which its kinetic energy along that axis is shared once all atoms move. Inside the host's bands these are rough, since they rest mostly on the perfect crystal's force constants, and are no sharp lines. A small v is a vacancy.", "structure_in_r²SCAN": {"shape": "One Si lies 0.62 Å from a 7-fold site of Zr, with 5 O at 1.72 to 1.84 Å. One F lies on a 3-fold site of O, with 2 Zr at 2.15 to 2.23 Å, 3 O at 2.56 to 2.75 Å and 1 Si at 2.58 Å. Those two atoms are 2.58 Å apart.", "point_group": "C1", "atoms_Å": {"Si#1": "0.000 0.000 0.000", "F#2": "1.248 1.928 -1.177", "O#3": "-0.919 -1.162 0.867", "O#4": "1.581 -0.707 -0.128", "O#5": "-0.608 -0.701 -1.520", "O#6": "0.759 0.927 1.339", "O#7": "-1.295 1.272 0.297", "Zr#8": "3.052 3.054 -0.857", "Zr#9": "0.503 2.612 -3.168", "O#10": "2.228 3.713 -2.720", "O#11": "-1.138 1.733 -2.349"}, "largest_force_left_eV/Å": 0.01}, "electrons_in_r²SCAN": {"net_spin_μB": 0, "least_gap_within_one_spin_at_the_k_point_eV": 4.39, "energies_of_other_net_spins_above_it_unrelaxed_eV": {"2 μB": 4.4}}, "top_of_the_host's_phonon_bands_in_r²SCAN": "806 cm⁻¹, from the force constants of a perfect cell of 144 sites. Those lack the long-range field of the longest longitudinal optical waves, which may lie higher, or in a gap. Without that field a gap among the optical bands can also close, and a mode in it then isn't listed.", "local_modes": "In r²SCAN none was found about Si#1 and F#2, whose motion is shared among the host's own modes, or only weakly localised.", "light_atoms_in_r²SCAN": [{"atom": "Si#1", "neighbours_Å": {"O#3": 1.717, "O#4": 1.736, "O#5": 1.781, "O#6": 1.797, "O#7": 1.839}, "principal_axes": [{"axis": "-0.93 -0.35 0.14", "force_constant_eV/Å²": 29.5, "own_wavenumber_cm⁻¹": 535, "quartiles_cm⁻¹": [370, 530, 630]}, {"axis": "0.09 0.16 0.98", "force_constant_eV/Å²": 24.2, "own_wavenumber_cm⁻¹": 485, "quartiles_cm⁻¹": [340, 490, 580]}, {"axis": "-0.37 0.92 -0.11", "force_constant_eV/Å²": 23.0, "own_wavenumber_cm⁻¹": 473, "quartiles_cm⁻¹": [340, 420, 560]}]}, {"atom": "F#2", "neighbours_Å": {"Zr#8": 2.15, "Zr#9": 2.233, "O#10": 2.555, "Si#1": 2.581, "O#11": 2.666}, "principal_axes": [{"axis": "0.83 0.52 0.19", "force_constant_eV/Å²": 9.03, "own_wavenumber_cm⁻¹": 360, "quartiles_cm⁻¹": [290, 340, 390]}, {"axis": "-0.09 0.46 -0.88", "force_constant_eV/Å²": 7.98, "own_wavenumber_cm⁻¹": 338, "quartiles_cm⁻¹": [280, 310, 360]}, {"axis": "0.54 -0.72 -0.43", "force_constant_eV/Å²": 2.8, "own_wavenumber_cm⁻¹": 200, "quartiles_cm⁻¹": [160, 180, 210]}]}], "own_wavenumber_of_Si#1_along_its_stiffest_axis": {"by_method_cm⁻¹": {"r²SCAN": 535, "HSE06": 541, "PBEsol": 513, "RPBE": 513}, "methods'_range_as_%_of_their_mean": 5.3}, "bonds_by_method_Å": {"mean from Si#1 to O#3, O#4 and O#5": {"r²SCAN": 1.744, "HSE06": 1.742, "PBEsol": 1.758, "RPBE": 1.758}, "mean from F#2 to Zr#8 and Zr#9": {"r²SCAN": 2.192, "HSE06": 2.181, "PBEsol": 2.192, "RPBE": 2.216}}, "host_crystal": {"primitive_cell_Å": ["5.1534 0.0000 -0.0098", "0.0000 5.2249 0.0000", "-0.8617 0.0000 5.2606"], "supercell_matrices": {"72 sites": [[-1, 1, 1], [-1, -1, 1], [1, 0, 2]]}}, "run_times": ["r²SCAN relaxation, force constants and local modes, in VASP, in the small cell (72 atoms): 4,284 s on 16 vCPUs (AMD EPYC).", "HSE06 relaxation and displacements, in VASP, in the small cell (72 atoms): 2,199 s on 32 vCPUs (AMD EPYC).", "PBEsol relaxation and displacements, in VASP, in the small cell (72 atoms): 314 s on 16 vCPUs (AMD EPYC).", "RPBE relaxation and displacements, in VASP, in the small cell (72 atoms): 672 s on 16 vCPUs (AMD EPYC).", "r²SCAN single point at another spin, in VASP, in the small cell (72 atoms): 188 s on 16 vCPUs (AMD EPYC)."]}